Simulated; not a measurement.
{"reaction": "TaH2I3 + BH3 → TaH3I2 + BH2I", "what": "Exchange of ligands in the gas: I on Ta changes places with H on the B of BH3.", "about": "One reaction of two uncharged molecules in the gas. The first is a precursor for atomic layer or chemical vapour deposition, a fragment of one or the product of its earlier exchanges, and the other a co-reactant, etchant, by-product or radical that it may meet. Such reactions run where doses overlap, and are only analogues of those on a surface. The reaction was listed by rule, so the same pair may react faster in another way, and its molecules may never have been made. Each is taken as a monomer, though some, such as BH3 and many of Al's, dimerise. Formulas show which atoms are joined, and no multiple bonds.", "method": {"program": "PySCF 2.15.1, in Gaussian basis sets with density fitting. Elements beyond Kr have scalar-relativistic core potentials, and lighter ones no relativity.", "search": "The learned potential OrbMol-v2 searched each molecule's shapes, conformers and spins. It sought the path from random guesses with the bonds half made, and by drawing the free molecules together, and followed each saddle down on both sides. Isomers of one complex are taken to interconvert freely.", "structures": "The lowest few forms of each molecule and the lowest path's saddles were relaxed in ωB97X-D3(BJ), in def2-TZVP with def2-SVP on C and H. So were that path's intermediates, and the reactants' complex and the deepest one where the potential binds them by over 34 kJ/mol, in one whole spin. That functional also gave the harmonic vibrations (by finite differences), the dipoles, the Mayer bond orders and the Hirshfeld charges, whose free atoms are spherical, spin-restricted Hartree–Fock ones.", "energies": "Single points on those structures in def2-TZVPD, with no counterpoise correction. ωB97M-V is the main method, and each molecule has the spin that is lowest in it. Open shells are unrestricted, and so is a singlet saddle, pair's complex or molecule with a partly filled d shell, where ωB97X-D3(BJ) finds that lower. Those states were tested for stability only in that functional, from which the others start. The d⁰ molecules of Cr, Ru and Os were tested too, unless a doubt says otherwise, but are taken as open shells only where all four functionals prefer that by 8 kJ/mol or more, since exact exchange favours it. Other singlet molecules are restricted and untested. r²SCAN has no exact exchange, and usually puts barriers too low. Spin–orbit coupling is left out, but for the levels of free O, OH and halogen atoms, which are from separate first-order PBE0 runs in our DFT code.", "CCSD(T)": "On restricted Hartree–Fock orbitals with a frozen core, in def2-TZVPP, plus MP2's change on going to def2-QZVPP. It isn't extrapolated to a complete basis. Transition metals' outer s and p shells, and the d shells of Ga to Br and In to I, are correlated in these valence bases with no counterpoise correction, which overbinds their saddles and complexes (by up to 26 kJ/mol, or 39%, in a few tests in MP2).", "thermal_terms": "Ideal gases at 1 bar, of rigid rotors with unscaled harmonic vibrations, each in one conformer. The entropy of modes under about 100 cm⁻¹ is damped by Grimme's formula. All the methods share these terms.", "rates": "Transition-state theory from the free reactants over each saddle, with Eckart's tunnelling. That is in series with their meeting, as hard spheres 5 Å across, and with the products' parting, by detailed balance with such a meeting (or for a single product, with its falling apart at kT/h). They're forward rates, in the limit of high pressure, with any complex in a steady state. An error of 10 kJ/mol changes one eightfold at 300 °C. The shared entropies' error can be tenfold too, and isn't in the spread."}, "known_errors": ["Against measurements on small molecules, ωB97M-V missed three of our five marks. Its reaction enthalpies are off by 7 kJ/mol on average (8%) in 27 cases with no transition metal, which passed, and by 20 (24%) in 14 with one, which missed. Its 16 rates of abstraction are off threefold on average, which passed. Its 12 other rates are off twentyfold, and their changes between like cases by 106%, which missed. The worst are its only two of transition metals: Ti(NMe2)4 with NH3 is ten million times too slow, for no known reason, and Fe(CO)4 with H2, which changes spin, 20,000 times too fast. Its 20 activation energies are off by 7 kJ/mol (42%), which missed. In that order CCSD(T), which lacks that Ti case, is off by 6%, 16%, elevenfold, eightfold and 21%. Four more cases have no calculated rate. Nearly all the rates are of silanes and germanes, and none is of Mo, W, Ru, Rh or Ir, nor of an exchange between centres, a silylation, an addition to an oxo or a transfer of O.", "In 47 random cases with a rate, most of them small, a separate search from other random starts gave one over ten times higher in 1 (2%), by 300,000 times, and over ten times lower in 2.", "DFT refines only the potential's lowest saddle for a stage, unless that fails. "], "molecules": {"TaH2I3": {"spin": "singlet", "reacting_bonds": ["Ta–I 2.60 Å, order 1.28"], "charges_e": ["Ta +0.38"], "dipole_D": 0.77, "symmetry_number": 2}, "BH3": {"spin": "singlet", "reacting_bonds": ["B–H 1.20 Å, order 0.98"], "charges_e": ["B +0.18"], "dipole_D": 0.0, "symmetry_number": 6}, "TaH3I2": {"spin": "singlet", "reacting_bonds": ["Ta–H 1.72 Å, order 0.95"], "charges_e": ["Ta +0.38"], "dipole_D": 1.71, "symmetry_number": 2}, "BH2I": {"spin": "singlet", "reacting_bonds": ["B–I 2.10 Å, order 1.36"], "charges_e": ["B +0.12"], "dipole_D": 0.52, "symmetry_number": 2}}, "reaction_enthalpy_at_298_K_kJ_mol": {"ωB97M-V": 71.2, "PW6B95-D3(BJ)": 86.2, "PBE0-D3(BJ)": 80.1, "r²SCAN-D4": 83.0, "CCSD(T)": 80.4, "range": "15.0 kJ/mol, 19% of their mean size", "signs": "agree"}, "of_which_zero_point_kJ_mol": -3.0, "reaction_entropy_at_298_K_J_mol_K": 36.0, "ωB97M-V_reaction_free_energy_at_1_bar_kJ_mol": {"100 °C": 57.3, "200 °C": 53.0, "300 °C": 48.6, "400 °C": 44.0}, "paths": [{"whole_spin": "singlet", "tries": 64, "path": "The lowest found. A lower one may exist.", "stages": [{"no_barrier": "On the potential the free reactants can fall together into an intermediate with both the old and the new bonds with no barrier. ωB97X-D3(BJ) single points at 18 places on that approach, from +3 to -92 kJ/mol over those molecules in their lowest spins, show none over 4 kJ/mol, though one between two of them wouldn't show, and that functional and basis tend to bind more than ωB97M-V does."}, {"no_barrier": "On the potential the free products can fall together into an intermediate with both the old and the new bonds with no barrier. ωB97X-D3(BJ) single points at 26 places on that approach, from +2 to -223 kJ/mol over those molecules in their lowest spins, show none over 4 kJ/mol, though one between two of them wouldn't show, and that functional and basis tend to bind more than ωB97M-V does."}], "lowest_complexes_found": [{"what": "the reactants' complex", "enthalpy_over_the_free_reactants_at_298_K_kJ_mol": {"ωB97M-V": -172.9, "PW6B95-D3(BJ)": -188.8, "PBE0-D3(BJ)": -193.5, "r²SCAN-D4": -182.6, "range": "20.6 kJ/mol, 11% of their mean size", "signs": "agree"}, "entropy_at_298_K_J_mol_K": -158.0, "parting": ["Ta–I 2.63 Å, order 1.24", "B–H 1.27 Å, order 0.57"], "forming": ["Ta–H 1.96 Å, order 0.36", "B–I 3.64 Å, order 0.00"], "other_bonds_between_the_two": ["Ta–B 2.20 Å, order 0.67", "Ta–H 1.96 Å, order 0.36", "H–B 1.25 Å, order 0.66"], "charge_on_the_first_reactants_atoms_e": 0.06}, {"what": "an intermediate with both the old and the new bonds", "enthalpy_over_the_free_reactants_at_298_K_kJ_mol": {"ωB97M-V": -103.7, "PW6B95-D3(BJ)": -113.8, "PBE0-D3(BJ)": -119.0, "r²SCAN-D4": -103.9, "range": "15.3 kJ/mol, 14% of their mean size", "signs": "agree"}, "entropy_at_298_K_J_mol_K": -159.2, "parting": ["Ta–I 2.86 Å, order 0.55", "B–H 1.26 Å, order 0.64"], "forming": ["Ta–H 2.01 Å, order 0.29", "B–I 2.24 Å, order 0.90"], "other_bonds_between_the_two": ["Ta–B 2.31 Å, order 0.44", "Ta–H 2.01 Å, order 0.29"], "charge_on_the_first_reactants_atoms_e": 0.09}]}], "rates": {"no_saddle": "The methods enter only by the reaction's free energy, so their agreement says nothing of the rate's error.", "°C": [100, 200, 300, 400], "log10_rate_constant_cm3_per_molecule_and_s": {"ωB97M-V": [-17.7, -15.5, -14.0, -13.0], "PW6B95-D3(BJ)": [-19.8, -17.1, -15.4, -14.1], "PBE0-D3(BJ)": [-18.9, -16.5, -14.8, -13.6], "r²SCAN-D4": [-19.3, -16.8, -15.1, -13.9], "CCSD(T)": [-19.0, -16.5, -14.8, -13.7], "range": [2.1, 1.6, 1.4, 1.1]}, "ωB97M-V_log10_chance_per_collision": [-8.5, -6.3, -4.9, -3.9], "ωB97M-V_limited_at_300_°C_by": "the products' parting, so this is only a ceiling, and the need to line up can make the real rate far lower"}, "doubts": ["Some of these results are doubtful; see the notes after them."], "notes_on_the_results": {"doubts": ["At 100 °C and 1 bar a complex's free energy in ωB97M-V is 114 kJ/mol under both the free reactants' and the products'. So once collisions have cooled it the pair can be held there, and the products may come far more slowly than this rate, which counts only free reactants."]}, "run_times": ["search over shapes, conformers and spins, with the learned potential OrbMol-v2, 4 runs (4 to 6 atoms): 11 to 20 s each on 4 vCPUs (AMD EPYC).", "ωB97X-D3(BJ) relaxations and vibrations, and single points in four functionals, in PySCF, 4 runs (6 atoms): 170 to 489 s each on 8 vCPUs (AMD EPYC, Intel Xeon).", "search for forms with the ligands in other places, with the learned potential OrbMol-v2, 2 runs (6 atoms): 19 to 24 s each on 4 vCPUs (AMD EPYC, Intel Xeon).", "ωB97X-D3(BJ) relaxations and vibrations, and single points in four functionals, in PySCF, 2 runs (4 atoms): 14 to 46 s each on 4 vCPUs (AMD EPYC).", "search for a reaction's path, with the learned potential OrbMol-v2 (10 atoms): 93 s on 16 vCPUs (Intel Xeon).", "ωB97X-D3(BJ) single points along a path, in PySCF, 2 runs (10 atoms): 367 to 600 s each on 8 vCPUs (AMD EPYC).", "ωB97X-D3(BJ) relaxation of a complex, its vibrations, and single points in four functionals, in PySCF, 2 runs (10 atoms): 1,371 to 1,514 s each on 8 vCPUs (AMD EPYC).", "CCSD(T) in a triple-zeta basis, and MP2 in that and a quadruple-zeta one, in PySCF (6 atoms): 764 s on 16 vCPUs (AMD EPYC).", "CCSD(T) in a triple-zeta basis, and MP2 in that and a quadruple-zeta one, in PySCF, 2 runs (4 atoms): 5 to 20 s each on 4 vCPUs (AMD EPYC).", "CCSD(T) in a triple-zeta basis, and MP2 in that and a quadruple-zeta one, in PySCF (6 atoms): 544 s on 8 vCPUs (Intel Xeon)."]}